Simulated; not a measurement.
{"property": "segregation of a dopant, solute or vacancy to a planar fault", "host": "Ta", "host_structure": "bcc", "fault": "coherent twin boundary on (1 1 2)", "guest": "Rh on a site of Ta", "series": ["Guests on sites of Ta at the coherent twin boundary on (1 1 2) in bcc Ta"], "definition": "A segregation energy is that of the cell with the guest at a site, less that with it at the reference, 8.8 Å from the fault's middle. A negative one means that the fault binds the guest. The crystal is mirrored across the boundary. As the clean fault relaxed, its two sides moved 0.5 Å sideways from the ideal structure's.", "method": "r²SCAN, with plane waves and PAW, in a fixed periodic cell of 156 sites, in which the faults lie 18 Å apart and the guest 9.3 Å from its images. The learned potential PET-MAD, which knows no charge, relaxed 15 starts, with the guest or its neighbours pushed off each site. r²SCAN relaxed every atom, from each ideal site, keeping each start's symmetry, with each grain's centre held sideways. The plane waves faded out smoothly about a cutoff of 450 eV, with Gaussian smearing of 0.2 eV, and energies are taken to zero width. It was relaxed on 4×4×1 k-points, and its energy is on 7×6×2 (generalised). The DFT code's search for lower electronic states ran on each final structure, on the coarser mesh, and included magnetic ones. PBEsol and RPBE repeated the main sites as single points on r²SCAN's structures, at 360 and 360 eV. The structures were scaled by 0.993 for PBEsol and 1.010 for RPBE, which brings the pure host to that functional's own volume. There is no spin–orbit coupling, and no vibration or temperature. Neighbours are listed out to 3.49 Å, or to 1.22 times the nearest one's distance if that is more.", "known_errors": "These segregation energies haven't been checked against measurements. Wider or longer cells, or denser k-meshes, moved the energies of ten substitutional solutes in nonmagnetic elemental metals by 0.005 eV (5%) on average, and at most by 0.02. Larger cells weren't tried in compounds. A search with three times the starts and no symmetry changed one of 13 cases drawn at random, none of them an interstitial, by over 0.01 eV. That was Ni in TiN, by 0.06, which can leave its site in several directions. A metal's expansion is an estimate, corrected by the finer mesh's stress and a guessed stiffness, and can differ by 0.05 Å from its relaxed structure's.", "segregation_energy_on_the_site_nearest_the_fault's_middle_eV": {"r2SCAN": 0.162, "PBEsol": 0.109, "RPBE": 0.131}, "agreement": "The methods agree on the sign. They span 0.053, or 40% of their mean size.", "lowest_site_near_the_fault": {"height_ang": -3.38, "segregation_energy_eV": {"r2SCAN": 0.124, "PBEsol": 0.116, "RPBE": 0.114}}, "sites": [{"height_ang": -0.67, "segregation_energy_eV": {"r2SCAN": 0.162, "PBEsol": 0.109, "RPBE": 0.131}, "r2SCAN": {"without_the_guest": {"neighbours_ang": "1 Ta at 2.810, 2 Ta at 2.856, 2 Ta at 2.862, 1 Ta at 2.909, 4 Ta at 3.054, 1 Ta at 3.258, 2 Ta at 3.385", "bader_charge_e": 0.02}, "neighbours_ang": "3 Ta at 2.788, 1 Ta at 2.792, 2 Ta at 2.804, 2 Ta at 3.080, 2 Ta at 3.088, 1 Ta at 3.221, 2 Ta at 3.383", "move_off_the_site_ang": 0.08, "bader_charge_e": -1.43, "segregation_on_the_coarser_mesh_eV": 0.185}}, {"height_ang": -2.08, "segregation_energy_eV": {"r2SCAN": 0.136, "PBEsol": 0.12, "RPBE": 0.107}, "r2SCAN": {"without_the_guest": {"neighbours_ang": "1 Ta at 2.810, 1 Ta at 2.824, 2 Ta at 2.843, 2 Ta at 2.856, 2 Ta at 2.862, 1 Ta at 3.281, 2 Ta at 3.289, 2 Ta at 3.385", "bader_charge_e": -0.04}, "neighbours_ang": "1 Ta at 2.774, 1 Ta at 2.800, 2 Ta at 2.806, 2 Ta at 2.821, 2 Ta at 2.847, 1 Ta at 3.270, 2 Ta at 3.302, 2 Ta at 3.407", "move_off_the_site_ang": 0.03, "bader_charge_e": -1.48, "segregation_on_the_coarser_mesh_eV": 0.15}}, {"height_ang": -3.38, "segregation_energy_eV": {"r2SCAN": 0.124, "PBEsol": 0.116, "RPBE": 0.114}, "r2SCAN": {"without_the_guest": {"neighbours_ang": "2 Ta at 2.843, 3 Ta at 2.862, 2 Ta at 2.868, 1 Ta at 2.909, 1 Ta at 3.258, 2 Ta at 3.289, 2 Ta at 3.301, 1 Ta at 3.318", "bader_charge_e": 0.02}, "neighbours_ang": "1 Ta at 2.801, 2 Ta at 2.826, 4 Ta at 2.833, 1 Ta at 2.878, 1 Ta at 3.282, 2 Ta at 3.308, 3 Ta at 3.319", "move_off_the_site_ang": 0.02, "bader_charge_e": -1.46, "segregation_on_the_coarser_mesh_eV": 0.136}}, {"height_ang": -7.44, "segregation_energy_eV": {"r2SCAN": -0.008}, "r2SCAN": {"without_the_guest": {"neighbours_ang": "7 Ta at 2.862, 1 Ta at 2.866, 3 Ta at 3.302, 3 Ta at 3.309", "bader_charge_e": 0.0}, "neighbours_ang": "1 Ta at 2.819, 4 Ta at 2.827, 2 Ta at 2.829, 1 Ta at 2.836, 2 Ta at 3.317, 4 Ta at 3.333", "move_off_the_site_ang": 0.0, "bader_charge_e": -1.48, "segregation_on_the_coarser_mesh_eV": -0.006}}, {"height_ang": -8.79, "role": "the reference", "stands_at_eV": 0.0, "r2SCAN": {"without_the_guest": {"neighbours_ang": "8 Ta at 2.862, 6 Ta at 3.307", "bader_charge_e": 0.0}, "neighbours_ang": "2 Ta at 2.821, 6 Ta at 2.830, 2 Ta at 3.316, 4 Ta at 3.335", "move_off_the_site_ang": 0.0, "bader_charge_e": -1.48}}], "relaxation_volume_at_the_reference_from_the_cell's_pressure_r2SCAN_ang3": -5.4, "clean_fault_r2SCAN": {"energy_mJ_per_m2": 255, "expansion_along_the_normal_ang": 0.04, "volume_for_each_site_ang3": 18.09}, "perfect_crystal_r2SCAN": {"space_group": "Im-3m (229)", "unstrained_cell_to_which_the_indices_refer": {"a_ang": 3.305, "b_ang": 3.305, "c_ang": 3.305, "alpha": 90.0, "beta": 90.0, "gamma": 90.0}, "bulk_modulus_at_fixed_shape_and_sites_GPa": 200}, "structures_r2SCAN": {"about": "The atoms are those nearest the guest, in Å from it, with z along the fault's normal.", "cell_ang": [[0.0, -9.348, 0.0], [8.587, 4.674, 0.0], [0.0, 0.0, 35.15]], "at_a_height_of_-0.67_ang": ["Rh 0.000 0.000 0.000", "Ta -2.786 0.000 0.073", "Ta 0.843 -2.314 -1.306", "Ta 0.843 2.314 -1.306", "Ta -1.039 0.000 -2.591", "Ta -0.560 0.000 2.746", "Ta 2.803 0.000 0.087", "Ta 1.428 -2.324 1.429", "Ta 1.428 2.324 1.429", "Ta -1.438 2.342 1.409", "Ta -1.438 -2.342 1.409", "Ta 1.842 0.000 -2.643", "Ta -2.015 2.369 -1.329", "Ta -2.015 -2.369 -1.329", "Ta 2.297 0.000 2.855", "Ta -3.416 0.000 2.799", "Ta 3.705 -2.320 -1.301", "Ta 3.705 2.320 -1.301", "Ta -0.082 -2.332 -3.953", "Ta -0.082 2.332 -3.953", "Ta 0.012 4.674 0.100", "Ta -3.904 0.000 -2.604", "Ta 0.372 -2.327 4.104", "Ta 0.372 2.327 4.104", "Ta -4.291 -2.339 1.426"], "at_the_reference": ["Rh 0.000 0.000 0.000", "Ta 0.951 0.000 2.656", "Ta -0.951 0.000 -2.656", "Ta 0.939 -2.314 -1.330", "Ta -0.939 2.314 1.330", "Ta 0.939 2.314 -1.330", "Ta -0.939 -2.314 1.330", "Ta 2.833 0.000 -0.002", "Ta -2.833 0.000 0.002", "Ta 1.910 0.000 -2.710", "Ta -1.910 0.000 2.710", "Ta 1.932 -2.358 1.353", "Ta -1.932 2.358 -1.353", "Ta 1.932 2.358 1.353", "Ta -1.932 -2.358 -1.353", "Ta 0.006 -2.332 4.020", "Ta -0.006 -2.332 -4.020", "Ta 0.006 2.332 4.020", "Ta -0.006 2.332 -4.020", "Ta -3.800 2.336 1.337", "Ta 3.800 -2.336 -1.337", "Ta -3.800 -2.336 1.337", "Ta 3.800 2.336 -1.337", "Ta 3.812 0.000 2.679", "Ta -3.812 0.000 -2.679", "Ta 0.000 -4.674 0.000"]}, "run_times": ["r²SCAN relaxation of the perfect crystal, in the DFT code (1 atoms): 18 s on 8 vCPUs (AMD EPYC).", "a search of a boundary's structures on the learned potential PET-MAD (26 atoms): 58 s on 16 vCPUs (AMD EPYC).", "r²SCAN relaxation of a fault, with single points of it and of the perfect crystal, in the DFT code, in which at least one calculation stopped for want of memory (26 atoms): 2,275 s on 16 vCPUs (AMD EPYC).", "a search of a guest's sites and forms on the learned potential PET-MAD (156 atoms): 37 s on 16 vCPUs (AMD EPYC).", "r²SCAN runs of the wide cell without a guest, in the DFT code, 2 runs (156 atoms): 797 to 1,662 s each on 16 vCPUs (AMD EPYC, Intel Xeon).", "r²SCAN relaxation and single point of a guest at one site, in the DFT code, 5 runs (156 atoms): 2,209 to 4,464 s each on 32 vCPUs (AMD EPYC, AMD EPYC 9755, Intel Xeon).", "PBEsol search for the perfect crystal's volume, in the DFT code (1 atoms): 7 s on 8 vCPUs (AMD EPYC).", "PBEsol single points on r²SCAN's structures, in the DFT code, 4 runs (156 atoms): 1,839 to 3,873 s each on 16 vCPUs (AMD EPYC, AMD EPYC 9755, Intel Xeon).", "RPBE search for the perfect crystal's volume, in the DFT code (1 atoms): 6 s on 8 vCPUs (AMD EPYC).", "RPBE single points on r²SCAN's structures, in the DFT code, 4 runs (156 atoms): 1,828 to 2,220 s each on 16 vCPUs (AMD EPYC, Intel Xeon)."]}